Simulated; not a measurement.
{"formula": "EuReN3", "space_group": "C2/c", "property": "orbital make-up of the electronic states", "method": {"name": "r²SCAN, with Löwdin's projections of the states", "program": "our DFT code", "known_error": "In our tests on 61 crystals, our DFT code and VASP agreed within 0.05 eV on a centre and 1 point on a share nine times in ten, but another choice of orbitals often changes a share by 10 to 60% of itself, and typically moves a centre by 0.1 eV, or by 0.3 for an early metal's d and 0.7 for a metal's p."}, "notes": ["Our DFT code projects the states on free atoms' orbitals, made orthogonal by Löwdin's method, and our own script averages over energy, so counts and shares are approximate.", "A shell's centre is the mean energy of the middle 80% of its filled states, over all its element's atoms, and its marks are the means around their 10% and 90% points. Its count includes its share of the bonds, so a formally empty shell has one too.", "What a shell has below the lowest energy that is counted, as in the 2s bands of N, O and F, is left out, so its count can be short.", "Energies are from the valence-band top, and states are counted down to −12 eV. A shell may have gaps between its marks, so its centre is a mean and needn't be a level. Weight in a distant band can pull a mark far out, and the centre too.", "The shares of the highest filled and the lowest empty state are means over any states that are degenerate with them. Those within 0.3 eV can differ, since a flatter band nearby can outweigh that state.", "The rest of the states lies in shells that aren't named, such as most elements' outer s, or in no orbital, as between the atoms. Most metals' empty p shells aren't projected on, so their neighbours' counts and shares take in part of that weight.", "The d shell of Eu is wide enough to take in part of the neighbours' states, so its weight in the filled states can be too high.", "These states are calculated without spin–orbit coupling, which would split Eu 4f and Re 5d, and could mix or swap the make-up of the band edges.", "The remaining notes are on the crystal's structure and ground state.", "r²SCAN can make the volume of a compound of divalent Eu 5% too small.", "r²SCAN puts europium's filled 4f states too high, so the real gap may be much wider than r²SCAN's.", "The ground state's band edges weren't searched for again with spin–orbit coupling, so its gap with that may be too wide. The ground state's two gaps alone don't show whether spin–orbit coupling has inverted the bands.", "r²SCAN can choose the wrong magnetic order, or give one to a crystal that really has none."], "values": {"filled_shells": {"Eu 5d": {"electrons_per_atom": 1.1, "centre_eV": -4.46, "lower_mark_eV": -6.4, "upper_mark_eV": -2.3}, "Eu 4f": {"electrons_per_atom": 6.7, "centre_eV": -0.28, "lower_mark_eV": -0.5, "upper_mark_eV": -0.1}, "Re 5d": {"electrons_per_atom": 4.3, "centre_eV": -6.07, "lower_mark_eV": -7.5, "upper_mark_eV": -3.7}, "N 2p": {"electrons_per_atom": 3.9, "centre_eV": -4.46, "lower_mark_eV": -7.0, "upper_mark_eV": -2.5}}, "shares_within_0.3_eV_of_the_valence_band_top_percent": {"Eu 4f": 93, "N 2p": 3, "Re 5d": 3, "Eu 5d": 1, "the rest": 1}, "shares_within_0.3_eV_of_the_conduction_band_bottom_percent": {"Re 5d": 38, "N 2p": 31, "Eu 4f": 19, "Eu 5d": 7, "the rest": 5}, "shares_of_the_highest_filled_state_percent": {"Eu 4f": 89, "N 2p": 5, "Re 5d": 4, "Eu 5d": 1, "the rest": 2}, "shares_of_the_lowest_empty_state_percent": {"Re 5d": 37, "N 2p": 26, "Eu 4f": 25, "Eu 5d": 8, "the rest": 5}}, "structure": {"cell": {"a": 10.822, "b": 9.964, "c": 6.183, "beta": 108.1}, "sites": [["Eu", "4e", 0, 0.0906, 0.25], ["Eu", "4e", 0, 0.6828, 0.25], ["Re", "8f", 0.2093, 0.411, 0.2495], ["N", "8f", 0.1195, 0.111, 0.6596], ["N", "8f", 0.1343, 0.2572, 0.1561], ["N", "8f", 0.1507, 0.4806, 0.4872]], "relaxed_in": "r²SCAN", "starting_structure": "a guess, made by putting other elements into another crystal's structure, and relaxing or resizing it with learned potentials"}, "ground_state": {"method": "r²SCAN", "program": "our DFT code", "energy_above_hull_meV_per_atom": 0, "magnetic_order": "antiferromagnetic"}, "run_times": {"this_property": ["Our DFT code, r²SCAN single point with density of states (40 atoms, 60 k-points, 320-point k-mesh for the density of states, spin-polarised): 13 min on 16 vCPUs (Intel Xeon)."]}}